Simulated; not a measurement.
{"series": "Adsorption of ZrCl4 on bare oxides", "what_changes": "the oxide", "about": "These values are gathered from the members' own records, and the series may have further members that aren't given here. A pair of members is compared in the methods that have both. The methods disagree on it if two put it in opposite orders, each by more than any stated margin, and it's otherwise too close to tell if one is within that margin. Signs are counted likewise. A percentage is null where the mean size is within the margin. Agreement between methods doesn't show that they're right.", "quantities": [{"quantity": "adsorption energy, in eV", "methods_and_checks": ["Plane-wave PAW DFT, with one adsorbate in a periodic slab's cell. A learned potential proposed the poses, r²SCAN+rVV10 relaxed the best, and the other functionals took its lowest structure, which they relaxed again on metals and left as it was elsewhere, so another form may be lower in them. Each value is for the lowest structure found in which the adsorbate stays whole, counted from the clean slab and the free adsorbate, and is negative for binding. A member that reacted in every start, or in effect in its lowest structure, is missing. Reactions weren't searched for and no barrier was calculated, so a member with no remark on a lower product may be only metastable too. Members can also differ in their cell, as each one's coverage shows, and unlike surfaces in their slab's thickness and in how fully they're ended."], "members": [{"member": "bare MgO(100)", "note": "0.7 per nm²; Zr bonded to the surface's O at 1.92 Å, with 1 Mg–O bond of the slab opened; its class is unchecked against measurements", "r²SCAN+rVV10": -2.42, "rev-vdW-DF2": -2.01, "RPBE-D3": -2.18, "HSE06-D3": -2.95, "ωB97M-V": -2.56}, {"member": "bare α-Al₂O₃(0001)", "note": "0.7 per nm²; Zr bonded to the surface's O at 2.08 Å; its class is unchecked against measurements", "r²SCAN+rVV10": -4.38, "rev-vdW-DF2": -3.99, "RPBE-D3": -3.77, "HSE06-D3": -4.66, "ωB97M-V": -4.51}, {"member": "bare α-quartz SiO₂(0001), closed by siloxane bridges", "note": "0.7 per nm²; no bond to the surface; its class is unchecked against measurements", "r²SCAN+rVV10": -0.4, "rev-vdW-DF2": -0.34, "RPBE-D3": -0.43, "HSE06-D3": -0.57, "ωB97M-V": -0.45}, {"member": "bare anatase TiO₂(101)", "note": "0.9 per nm²; Zr bonded to the surface's O at 2.09 Å; its class is unchecked against measurements", "r²SCAN+rVV10": -2.67, "rev-vdW-DF2": -2.14, "RPBE-D3": -1.64, "HSE06-D3": -2.95, "ωB97M-V": -2.76}, {"member": "bare NiO(100)", "note": "0.7 per nm²; Zr bonded to the surface's O at 1.93 Å; its class is unchecked against measurements", "r²SCAN+rVV10": -2.94, "rev-vdW-DF2": -2.68, "RPBE-D3": -2.34, "HSE06-D3": -2.94}, {"member": "bare Cu₂O(111)", "note": "0.8 per nm²; Zr bonded to the surface's O at 1.87 Å, with 1 Zr–Cl bond much stretched, with 3 Cu–O bonds of the slab opened; counted from another form of the clean slab, 0.11 eV below its first in r²SCAN+rVV10; on a denser k-mesh than usual; this state may have a partly filled band, so its energy may depend more than usual on the coverage; its class is unchecked against measurements; its own record has a doubt", "r²SCAN+rVV10": -3.94, "rev-vdW-DF2": -3.35, "RPBE-D3": -3.55}, {"member": "bare wurtzite ZnO(10-10)", "note": "0.7 per nm²; Zr bonded to the surface's O at 2.02 Å; its class is unchecked against measurements", "r²SCAN+rVV10": -4.12, "rev-vdW-DF2": -3.54, "RPBE-D3": -3.49, "HSE06-D3": -4.33, "ωB97M-V": -4.3}, {"member": "bare β-Ga₂O₃(010)", "note": "0.7 per nm²; Zr bonded to the surface's O at 2.08 Å, with 1 Ga–O bond of the slab opened; counted from a metastable form of the clean slab; the search also met a lower product of a reaction, at -4.47 eV in r²SCAN+rVV10; its class is unchecked against measurements", "r²SCAN+rVV10": -3.87, "rev-vdW-DF2": -3.36, "RPBE-D3": -3.05, "HSE06-D3": -4.05, "ωB97M-V": -4.01}, {"member": "bare bixbyite Y₂O₃(111)", "note": "0.5 per nm²; Zr bonded to the surface's O at 1.88 Å; its class is unchecked against measurements", "r²SCAN+rVV10": -3.91, "rev-vdW-DF2": -3.46, "RPBE-D3": -3.33, "HSE06-D3": -4.2, "ωB97M-V": -4.09}, {"member": "bare α-MoO₃(010)", "note": "0.8 per nm²; Zr bonded to the surface's O at 2.41 Å; its class is unchecked against measurements", "r²SCAN+rVV10": -0.62, "rev-vdW-DF2": -0.45, "RPBE-D3": -0.43, "HSE06-D3": -0.69, "ωB97M-V": -0.62}, {"member": "bare bixbyite In₂O₃(111)", "note": "0.6 per nm²; Zr bonded to the surface's O at 1.97 Å, with 1 Zr–Cl bond much stretched; the search also met a lower product of a reaction, at -3.57 eV in r²SCAN+rVV10; its class is unchecked against measurements; its own record has a doubt", "r²SCAN+rVV10": -2.85, "rev-vdW-DF2": -2.38, "RPBE-D3": -2.32, "HSE06-D3": -3.08, "ωB97M-V": -3.03}, {"member": "bare rutile SnO₂(110)", "note": "0.8 per nm²; Zr bonded to the surface's O at 2.11 Å, with 2 Zr–Cl bonds much stretched; the search also met a lower product of a reaction, at -4.21 eV in r²SCAN+rVV10; its class is unchecked against measurements; its own record has a doubt", "r²SCAN+rVV10": -3.34, "rev-vdW-DF2": -2.73, "RPBE-D3": -2.49, "HSE06-D3": -3.53, "ωB97M-V": -3.6}, {"member": "bare hexagonal La₂O₃(0001)", "note": "0.8 per nm²; Zr bonded to the surface's O at 1.89 Å; its class is unchecked against measurements", "r²SCAN+rVV10": -2.88, "rev-vdW-DF2": -2.43, "RPBE-D3": -2.19, "HSE06-D3": -3.39, "ωB97M-V": -2.99}, {"member": "bare monoclinic HfO₂(-111)", "note": "0.8 per nm²; Zr bonded to the surface's O at 1.99 Å, with 1 Zr–Cl bond much stretched; its class is unchecked against measurements; its own record has a doubt", "r²SCAN+rVV10": -3.5, "rev-vdW-DF2": -2.93, "RPBE-D3": -2.52, "HSE06-D3": -3.76, "ωB97M-V": -3.78}, {"member": "bare monoclinic WO₃(001)", "note": "0.9 per nm²; Zr bonded to the surface's O at 2.32 Å; its class is unchecked against measurements", "r²SCAN+rVV10": -1.61, "rev-vdW-DF2": -1.24, "RPBE-D3": -0.56, "HSE06-D3": -1.32, "ωB97M-V": -1.57}], "agreement": {"margin": 0.05, "all methods": {"on_each_member's_sign": {"agree": 15, "disagree": 0}, "on_each_pair's_order": {"agree": 91, "disagree": 6, "too_close_to_tell": 8}}, "rev-vdW-DF2 against r²SCAN+rVV10": {"on_each_member's_sign": {"agree": 15, "disagree": 0}, "on_each_pair's_order": {"agree": 100, "disagree": 0, "too_close_to_tell": 5}, "mean_difference": 0.428, "mean_absolute_difference_as_percent_of_the_mean_size": 14.8, "mean_absolute_difference_in_changes_between_members_as_percent_of_their_mean_size": 13.1}, "RPBE-D3 against r²SCAN+rVV10": {"on_each_member's_sign": {"agree": 15, "disagree": 0}, "on_each_pair's_order": {"agree": 96, "disagree": 2, "too_close_to_tell": 7}, "mean_difference": 0.611, "mean_absolute_difference_as_percent_of_the_mean_size": 21.2, "mean_absolute_difference_in_changes_between_members_as_percent_of_their_mean_size": 26.8}, "HSE06-D3 against r²SCAN+rVV10": {"on_each_member's_sign": {"agree": 14, "disagree": 0}, "on_each_pair's_order": {"agree": 84, "disagree": 2, "too_close_to_tell": 5}, "mean_difference": -0.208, "mean_absolute_difference_as_percent_of_the_mean_size": 8.8, "mean_absolute_difference_in_changes_between_members_as_percent_of_their_mean_size": 15.6}, "ωB97M-V against r²SCAN+rVV10": {"on_each_member's_sign": {"agree": 13, "disagree": 0}, "on_each_pair's_order": {"agree": 76, "disagree": 0, "too_close_to_tell": 2}, "mean_difference": -0.131, "mean_absolute_difference_as_percent_of_the_mean_size": 4.9, "mean_absolute_difference_in_changes_between_members_as_percent_of_their_mean_size": 7.3}}}]}